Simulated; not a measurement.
{"formula": "Ba5Ta2O10", "space_group": "Cmc2_1", "property": "infrared spectrum", "method": {"name": "r²SCAN, from the harmonic vibrations at Γ and the Born charges", "program": "dft", "known_error": "In our tests of r²SCAN on 200 measured infrared and Raman lines of 41 crystals, half of the frequencies were within 1.6% and nine in ten within 7%, soft ones worst, but no intensity was compared with a measurement."}, "notes": ["By symmetry, the optical modes are 20A2, seen in Raman spectra alone; and 30A1 + 19B1 + 30B2, seen in both Raman and infrared spectra.", "Only a few kinds of bond are examined in naming a mode's motion, so it may also stretch others.", "The lines are at their harmonic, transverse frequencies, and a negative one is imaginary. Stability away from Γ wasn't calculated. Intensities are areas, averaged over directions and for a mole of the formula as it's written. A relative one has the largest as 100, and is null where symmetry forbids the line. Brackets give the direction of the field that is absorbed. Only the main shares of the kinetic energy are given.", "The values leave out spin–orbit coupling.", "The remaining notes are on the crystal's structure and ground state.", "In a wide-gap oxide of Ti, V, Nb, Ta, Mo or W, the gap in r²SCAN is typically 0 to 15% below the measured edge of absorption, by our tests."], "caution": "Some of these results are doubtful; see the notes after them.", "structure": {"cell": {"a": 6.058, "b": 10.594, "c": 18.192}, "sites": [["Ba", "4a", 0, -0.0014, 0], ["Ba", "4a", 0, 0.0067, 0.2686], ["Ba", "4a", 0, 0.3138, 0.1122], ["Ba", "4a", 0, 0.3256, 0.8854], ["Ba", "4a", 0, 0.3442, 0.6567], ["Ta", "4a", 0, 0.3328, 0.4637], ["Ta", "4a", 0, 0.3434, 0.3033], ["O", "4a", 0, 0.0718, 0.1334], ["O", "4a", 0, 0.1941, 0.3734], ["O", "4a", 0, 0.475, 0.5259], ["O", "4a", 0, 0.4863, 0.7651], ["O", "8b", 0.2198, 0.4078, 0.3882], ["O", "8b", 0.2299, 0.2368, 0.5094], ["O", "8b", 0.2389, 0.2851, 0.2451]], "relaxed_in": "r²SCAN", "starting_structure": "a guess, made by putting other elements into another crystal's structure, and relaxing or resizing it with learned potentials"}, "values": {"infrared_active_lines": 79, "strongest_line_cm-1": null, "as_calculated_for_the_unstable_structure": {"strongest_line_cm-1": 275, "its_intensity_km_per_mol": 2775, "total_intensity_km_per_mol": 14431, "highest_polar_longitudinal_frequency_cm-1": 802, "lines": [{"frequency_cm-1": -74, "symmetry": "A2", "relative_intensity": null, "raman_active": true, "kinetic_energy": "O 60%, Ba 38%"}, {"frequency_cm-1": -69, "symmetry": "B1 (∥ a)", "relative_intensity": 11, "raman_active": true, "kinetic_energy": "O 58%, Ba 41%"}, {"frequency_cm-1": -27, "symmetry": "A2", "relative_intensity": null, "raman_active": true, "kinetic_energy": "O 87%", "motion": "turns Ta₂O₉ groups"}, {"frequency_cm-1": -17, "symmetry": "B1 (∥ a)", "relative_intensity": 4, "raman_active": true, "kinetic_energy": "O 94%", "motion": "turns Ta₂O₉ groups"}, {"frequency_cm-1": 36, "symmetry": "A1 (∥ c)", "relative_intensity": 0, "raman_active": true, "kinetic_energy": "Ba 57%, Ta 29%"}, {"frequency_cm-1": 38, "symmetry": "A2", "relative_intensity": null, "raman_active": true, "kinetic_energy": "Ba 50%, Ta 26%, O 25%"}, {"frequency_cm-1": 43, "symmetry": "A1 (∥ c)", "relative_intensity": 0, "raman_active": true, "kinetic_energy": "Ba 64%, Ta 25%"}, {"frequency_cm-1": 49, "symmetry": "A2", "relative_intensity": null, "raman_active": true, "kinetic_energy": "Ba 51%, Ta 31%, O 18%"}, {"frequency_cm-1": 54, "symmetry": "B2 (∥ b)", "relative_intensity": 2, "raman_active": true, "kinetic_energy": "Ba 88%"}, {"frequency_cm-1": 63, "symmetry": "B1 (∥ a)", "relative_intensity": 0, "raman_active": true, "kinetic_energy": "O 50%, Ta 27%, Ba 22%", "motion": "turns Ta₂O₉ groups"}, {"frequency_cm-1": 65, "symmetry": "A1 (∥ c)", "relative_intensity": 1, "raman_active": true, "kinetic_energy": "Ba 69%, Ta 20%"}, {"frequency_cm-1": 66, "symmetry": "B2 (∥ b)", "relative_intensity": 0, "raman_active": true, "kinetic_energy": "Ba 90%"}, {"frequency_cm-1": 69, "symmetry": "B2 (∥ b)", "relative_intensity": 0, "raman_active": true, "kinetic_energy": "Ba 54%, Ta 37%"}, {"frequency_cm-1": 73, "symmetry": "B1 (∥ a)", "relative_intensity": 0, "raman_active": true, "kinetic_energy": "Ba 77%"}, {"frequency_cm-1": 79, "symmetry": "A1 (∥ c)", "relative_intensity": 0, "raman_active": true, "kinetic_energy": "Ba 63%, O 29%"}, {"frequency_cm-1": 80, "symmetry": "A2", "relative_intensity": null, "raman_active": true, "kinetic_energy": "Ba 63%, O 34%"}, {"frequency_cm-1": 83, "symmetry": "B1 (∥ a)", "relative_intensity": 8, "raman_active": true, "kinetic_energy": "Ba 68%, O 24%"}, {"frequency_cm-1": 85, "symmetry": "A1 (∥ c)", "relative_intensity": 0, "raman_active": true, "kinetic_energy": "Ba 86%"}, {"frequency_cm-1": 86, "symmetry": "A2", "relative_intensity": null, "raman_active": true, "kinetic_energy": "Ba 70%, O 16%"}, {"frequency_cm-1": 91, "symmetry": "B2 (∥ b)", "relative_intensity": 2, "raman_active": true, "kinetic_energy": "Ba 74%"}, {"frequency_cm-1": 91, "symmetry": "B2 (∥ b)", "relative_intensity": 0, "raman_active": true, "kinetic_energy": "Ba 95%"}, {"frequency_cm-1": 95, "symmetry": "A1 (∥ c)", "relative_intensity": 0, "raman_active": true, "kinetic_energy": "Ba 86%"}, {"frequency_cm-1": 98, "symmetry": "A1 (∥ c)", "relative_intensity": 0, "raman_active": true, "kinetic_energy": "Ba 88%"}, {"frequency_cm-1": 102, "symmetry": "B2 (∥ b)", "relative_intensity": 8, "raman_active": true, "kinetic_energy": "Ba 47%, Ta 36%, O 17%"}, {"frequency_cm-1": 104, "symmetry": "B1 (∥ a)", "relative_intensity": 8, "raman_active": true, "kinetic_energy": "Ba 73%, O 23%"}, {"frequency_cm-1": 106, "symmetry": "A2", "relative_intensity": null, "raman_active": true, "kinetic_energy": "Ba 47%, O 40%"}, {"frequency_cm-1": 106, "symmetry": "B2 (∥ b)", "relative_intensity": 2, "raman_active": true, "kinetic_energy": "Ba 86%"}, {"frequency_cm-1": 108, "symmetry": "B2 (∥ b)", "relative_intensity": 8, "raman_active": true, "kinetic_energy": "Ba 56%, O 25%, Ta 19%"}, {"frequency_cm-1": 109, "symmetry": "B1 (∥ a)", "relative_intensity": 6, "raman_active": true, "kinetic_energy": "Ba 55%, O 26%, Ta 19%"}, {"frequency_cm-1": 109, "symmetry": "A2", "relative_intensity": null, "raman_active": true, "kinetic_energy": "Ba 78%, O 18%"}, {"frequency_cm-1": 109, "symmetry": "A1 (∥ c)", "relative_intensity": 0, "raman_active": true, "kinetic_energy": "Ba 79%"}, {"frequency_cm-1": 114, "symmetry": "A1 (∥ c)", "relative_intensity": 0, "raman_active": true, "kinetic_energy": "Ba 64%, Ta 26%"}, {"frequency_cm-1": 117, "symmetry": "B2 (∥ b)", "relative_intensity": 4, "raman_active": true, "kinetic_energy": "Ba 64%, Ta 21%, O 15%"}, {"frequency_cm-1": 118, "symmetry": "A1 (∥ c)", "relative_intensity": 0, "raman_active": true, "kinetic_energy": "Ba 84%"}, {"frequency_cm-1": 119, "symmetry": "B2 (∥ b)", "relative_intensity": 0, "raman_active": true, "kinetic_energy": "Ba 89%"}, {"frequency_cm-1": 122, "symmetry": "B1 (∥ a)", "relative_intensity": 0, "raman_active": true, "kinetic_energy": "O 68%, Ba 29%", "motion": "bends Ta₂O₉ groups"}, {"frequency_cm-1": 122, "symmetry": "A2", "relative_intensity": null, "raman_active": true, "kinetic_energy": "O 81%, Ba 17%", "motion": "bends Ta₂O₉ groups"}, {"frequency_cm-1": 123, "symmetry": "B2 (∥ b)", "relative_intensity": 0, "raman_active": true, "kinetic_energy": "Ba 64%, Ta 32%"}, {"frequency_cm-1": 124, "symmetry": "A1 (∥ c)", "relative_intensity": 0, "raman_active": true, "kinetic_energy": "Ba 96%"}, {"frequency_cm-1": 129, "symmetry": "B2 (∥ b)", "relative_intensity": 0, "raman_active": true, "kinetic_energy": "Ba 84%"}, {"frequency_cm-1": 134, "symmetry": "B1 (∥ a)", "relative_intensity": 0, "raman_active": true, "kinetic_energy": "O 53%, Ba 37%"}, {"frequency_cm-1": 135, "symmetry": "A2", "relative_intensity": null, "raman_active": true, "kinetic_energy": "Ba 47%, O 29%, Ta 23%"}, {"frequency_cm-1": 155, "symmetry": "A2", "relative_intensity": null, "raman_active": true, "kinetic_energy": "O 58%, Ta 26%, Ba 15%", "motion": "bends Ta₂O₉ groups"}, {"frequency_cm-1": 157, "symmetry": "A1 (∥ c)", "relative_intensity": 22, "raman_active": true, "kinetic_energy": "Ba 69%, O 16%"}, {"frequency_cm-1": 160, "symmetry": "B1 (∥ a)", "relative_intensity": 0, "raman_active": true, "kinetic_energy": "O 50%, Ta 28%, Ba 22%", "motion": "bends Ta₂O₉ groups"}, {"frequency_cm-1": 172, "symmetry": "A2", "relative_intensity": null, "raman_active": true, "kinetic_energy": "O 89%", "motion": "bends Ta₂O₉ groups"}, {"frequency_cm-1": 175, "symmetry": "A1 (∥ c)", "relative_intensity": 0, "raman_active": true, "kinetic_energy": "O 46%, Ta 38%, Ba 16%", "motion": "bends Ta₂O₉ groups"}, {"frequency_cm-1": 175, "symmetry": "B1 (∥ a)", "relative_intensity": 0, "raman_active": true, "kinetic_energy": "O 90%", "motion": "bends Ta₂O₉ groups"}, {"frequency_cm-1": 177, "symmetry": "B2 (∥ b)", "relative_intensity": 0, "raman_active": true, "kinetic_energy": "O 55%, Ta 29%, Ba 15%", "motion": "bends Ta₂O₉ groups"}, {"frequency_cm-1": 187, "symmetry": "B1 (∥ a)", "relative_intensity": 0, "raman_active": true, "kinetic_energy": "O 87%", "motion": "bends Ta₂O₉ groups"}, {"frequency_cm-1": 188, "symmetry": "A2", "relative_intensity": null, "raman_active": true, "kinetic_energy": "O 92%", "motion": "bends Ta₂O₉ groups"}, {"frequency_cm-1": 189, "symmetry": "B2 (∥ b)", "relative_intensity": 0, "raman_active": true, "kinetic_energy": "O 84%", "motion": "bends Ta₂O₉ groups"}, {"frequency_cm-1": 191, "symmetry": "A1 (∥ c)", "relative_intensity": 0, "raman_active": true, "kinetic_energy": "O 93%", "motion": "bends Ta₂O₉ groups"}, {"frequency_cm-1": 227, "symmetry": "A1 (∥ c)", "relative_intensity": 0, "raman_active": true, "kinetic_energy": "Ta 52%, O 47%", "motion": "bends Ta₂O₉ groups"}, {"frequency_cm-1": 231, "symmetry": "B2 (∥ b)", "relative_intensity": 19, "raman_active": true, "kinetic_energy": "O 94%"}, {"frequency_cm-1": 243, "symmetry": "A1 (∥ c)", "relative_intensity": 0, "raman_active": true, "kinetic_energy": "O 68%, Ta 30%"}, {"frequency_cm-1": 244, "symmetry": "B2 (∥ b)", "relative_intensity": 0, "raman_active": true, "kinetic_energy": "Ta 67%, O 20%", "motion": "bends Ta₂O₉ groups"}, {"frequency_cm-1": 275, "symmetry": "A1 (∥ c)", "relative_intensity": 100, "raman_active": true, "kinetic_energy": "O 77%, Ta 20%", "motion": "bends Ta₂O₉ groups"}, {"frequency_cm-1": 289, "symmetry": "B1 (∥ a)", "relative_intensity": 7, "raman_active": true, "kinetic_energy": "O 89%", "motion": "bends Ta₂O₉ groups"}, {"frequency_cm-1": 289, "symmetry": "A2", "relative_intensity": null, "raman_active": true, "kinetic_energy": "O 82%, Ta 17%", "motion": "bends Ta₂O₉ groups"}, {"frequency_cm-1": 297, "symmetry": "B1 (∥ a)", "relative_intensity": 6, "raman_active": true, "kinetic_energy": "O 91%", "motion": "bends Ta₂O₉ groups"}, {"frequency_cm-1": 298, "symmetry": "A2", "relative_intensity": null, "raman_active": true, "kinetic_energy": "O 98%", "motion": "bends Ta₂O₉ groups"}, {"frequency_cm-1": 304, "symmetry": "A1 (∥ c)", "relative_intensity": 7, "raman_active": true, "kinetic_energy": "O 78%, Ta 20%", "motion": "bends Ta₂O₉ groups"}, {"frequency_cm-1": 305, "symmetry": "B2 (∥ b)", "relative_intensity": 15, "raman_active": true, "kinetic_energy": "O 83%, Ta 16%", "motion": "bends Ta₂O₉ groups"}, {"frequency_cm-1": 322, "symmetry": "B2 (∥ b)", "relative_intensity": 4, "raman_active": true, "kinetic_energy": "O 94%", "motion": "bends Ta₂O₉ groups"}, {"frequency_cm-1": 324, "symmetry": "A1 (∥ c)", "relative_intensity": 0, "raman_active": true, "kinetic_energy": "O 98%", "motion": "bends Ta₂O₉ groups"}, {"frequency_cm-1": 330, "symmetry": "B1 (∥ a)", "relative_intensity": 25, "raman_active": true, "kinetic_energy": "O 86%", "motion": "bends Ta₂O₉ groups"}, {"frequency_cm-1": 330, "symmetry": "A2", "relative_intensity": null, "raman_active": true, "kinetic_energy": "O 86%", "motion": "bends Ta₂O₉ groups"}, {"frequency_cm-1": 340, "symmetry": "A1 (∥ c)", "relative_intensity": 0, "raman_active": true, "kinetic_energy": "O 94%", "motion": "bends Ta₂O₉ groups"}, {"frequency_cm-1": 342, "symmetry": "B2 (∥ b)", "relative_intensity": 14, "raman_active": true, "kinetic_energy": "O 94%", "motion": "bends Ta₂O₉ groups"}, {"frequency_cm-1": 353, "symmetry": "A1 (∥ c)", "relative_intensity": 8, "raman_active": true, "kinetic_energy": "O 96%"}, {"frequency_cm-1": 354, "symmetry": "B2 (∥ b)", "relative_intensity": 2, "raman_active": true, "kinetic_energy": "O 92%"}, {"frequency_cm-1": 380, "symmetry": "B2 (∥ b)", "relative_intensity": 0, "raman_active": true, "kinetic_energy": "O 94%", "motion": "bends Ta₂O₉ groups"}, {"frequency_cm-1": 384, "symmetry": "A1 (∥ c)", "relative_intensity": 0, "raman_active": true, "kinetic_energy": "O 93%", "motion": "bends Ta₂O₉ groups"}, {"frequency_cm-1": 421, "symmetry": "B2 (∥ b)", "relative_intensity": 0, "raman_active": true, "kinetic_energy": "O 95%"}, {"frequency_cm-1": 426, "symmetry": "B1 (∥ a)", "relative_intensity": 1, "raman_active": true, "kinetic_energy": "O 100%", "motion": "stretches Ta–O antisymmetrically"}, {"frequency_cm-1": 427, "symmetry": "A2", "relative_intensity": null, "raman_active": true, "kinetic_energy": "O 100%", "motion": "stretches Ta–O antisymmetrically"}, {"frequency_cm-1": 430, "symmetry": "A1 (∥ c)", "relative_intensity": 0, "raman_active": true, "kinetic_energy": "O 99%", "motion": "stretches Ta–O antisymmetrically"}, {"frequency_cm-1": 430, "symmetry": "B2 (∥ b)", "relative_intensity": 1, "raman_active": true, "kinetic_energy": "O 98%"}, {"frequency_cm-1": 460, "symmetry": "A1 (∥ c)", "relative_intensity": 0, "raman_active": true, "kinetic_energy": "O 99%", "motion": "stretches Ta–O"}, {"frequency_cm-1": 461, "symmetry": "B2 (∥ b)", "relative_intensity": 10, "raman_active": true, "kinetic_energy": "O 99%", "motion": "stretches Ta–O"}, {"frequency_cm-1": 461, "symmetry": "B1 (∥ a)", "relative_intensity": 12, "raman_active": true, "kinetic_energy": "O 99%", "motion": "stretches Ta–O"}, {"frequency_cm-1": 461, "symmetry": "A2", "relative_intensity": null, "raman_active": true, "kinetic_energy": "O 99%", "motion": "stretches Ta–O"}, {"frequency_cm-1": 525, "symmetry": "A1 (∥ c)", "relative_intensity": 37, "raman_active": true, "kinetic_energy": "O 93%", "motion": "stretches Ta–O"}, {"frequency_cm-1": 579, "symmetry": "A1 (∥ c)", "relative_intensity": 0, "raman_active": true, "kinetic_energy": "O 97%", "motion": "stretches Ta–O symmetrically"}, {"frequency_cm-1": 580, "symmetry": "B2 (∥ b)", "relative_intensity": 15, "raman_active": true, "kinetic_energy": "O 96%", "motion": "stretches Ta–O"}, {"frequency_cm-1": 587, "symmetry": "B2 (∥ b)", "relative_intensity": 25, "raman_active": true, "kinetic_energy": "O 94%", "motion": "stretches Ta–O"}, {"frequency_cm-1": 603, "symmetry": "A1 (∥ c)", "relative_intensity": 2, "raman_active": true, "kinetic_energy": "O 95%", "motion": "stretches Ta–O"}, {"frequency_cm-1": 607, "symmetry": "A2", "relative_intensity": null, "raman_active": true, "kinetic_energy": "O 95%", "motion": "stretches Ta–O antisymmetrically"}, {"frequency_cm-1": 607, "symmetry": "B1 (∥ a)", "relative_intensity": 25, "raman_active": true, "kinetic_energy": "O 96%", "motion": "stretches Ta–O antisymmetrically"}, {"frequency_cm-1": 616, "symmetry": "B2 (∥ b)", "relative_intensity": 1, "raman_active": true, "kinetic_energy": "O 93%", "motion": "stretches Ta–O"}, {"frequency_cm-1": 622, "symmetry": "B1 (∥ a)", "relative_intensity": 42, "raman_active": true, "kinetic_energy": "O 93%", "motion": "stretches Ta–O antisymmetrically"}, {"frequency_cm-1": 622, "symmetry": "A2", "relative_intensity": null, "raman_active": true, "kinetic_energy": "O 94%", "motion": "stretches Ta–O antisymmetrically"}, {"frequency_cm-1": 637, "symmetry": "A1 (∥ c)", "relative_intensity": 0, "raman_active": true, "kinetic_energy": "O 93%", "motion": "stretches Ta–O antisymmetrically"}, {"frequency_cm-1": 640, "symmetry": "B2 (∥ b)", "relative_intensity": 28, "raman_active": true, "kinetic_energy": "O 93%", "motion": "stretches Ta–O antisymmetrically"}, {"frequency_cm-1": 766, "symmetry": "A1 (∥ c)", "relative_intensity": 19, "raman_active": true, "kinetic_energy": "O 100%", "motion": "stretches Ta–O symmetrically"}, {"frequency_cm-1": 787, "symmetry": "B2 (∥ b)", "relative_intensity": 0, "raman_active": true, "kinetic_energy": "O 98%", "motion": "stretches Ta–O symmetrically"}, {"frequency_cm-1": 798, "symmetry": "A1 (∥ c)", "relative_intensity": 0, "raman_active": true, "kinetic_energy": "O 97%", "motion": "stretches Ta–O symmetrically"}, {"frequency_cm-1": 802, "symmetry": "B2 (∥ b)", "relative_intensity": 0, "raman_active": true, "kinetic_energy": "O 97%", "motion": "stretches Ta–O symmetrically"}]}}, "ground_state": {"method": "r²SCAN", "program": "dft", "energy_above_hull_meV_per_atom": 5, "magnetic_order": "none"}, "notes_on_the_results": {"notes": ["No line or strength counts as a value, since the structure is unstable.", "The Born charges, as means over directions and each element's atoms, are 2.82 for Ba, 5.29 for Ta and −2.47 for O. A line's dipole needn't follow from the mean Born charges, since their principal values run from 2.21 to 3.69 for Ba and from −4.12 to −1.51 for O.", "An imaginary frequency means that in r²SCAN the crystal would distort along that vibration. Moving the atoms along the vibration at 74i cm⁻¹ would lower the space group to P2_1."]}, "run_times": {"this_property": ["r²SCAN DFPT Γ-point phonons, permittivity and Born charges with their ground state (34 atoms, 24 k-points, further k-points of its own for the field's response): 2.8 min on 16 vCPUs (AMD EPYC)."]}}